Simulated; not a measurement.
{"formula": "BaCm2F8", "space_group": "C2/m", "property": "effective masses", "method": {"name": "r²SCAN without spin–orbit coupling or phonons, as the bare bands' conductivity masses, averaged over each edge's carriers at 300 K", "program": "The DFT code and BoltzTraP2 26.3.1"}, "notes": ["A carrier's mass is the harmonic mean over directions.", "The distance to the next band is the least at one k-point, among the states within 0.1 eV of the edge.", "The moments are held in their order, which a real crystal may have lost at 300 K. Another order, even of nearly the same energy, can halve or double a heavy mass.", "Values are capped at 50 mₑ. A heavier mass is only rough, and the interpolation's noise can make it far too light.", "In reality an actinide's 5f bands are much changed by spin–orbit coupling and by correlation, which are left out, so the figures for any edge that is made of them are only a rough guide.", "The remaining notes are on the crystal's structure and ground state.", "Nearly all the compounds of Cm from which the hull is built are copies of like elements' compounds, so a missing competing phase is likelier than usual.", "The gap of a halide in r²SCAN is typically 25 to 35% too narrow, by our tests.", "With spin–orbit coupling a gap in r²SCAN is usually too narrow, so it needn't be nearer the real one than the gap without.", "r²SCAN can choose the wrong magnetic order, or give one to a crystal that really has none."], "caution": "Some of these results are doubtful; see the notes after them.", "values": {"electron_mass_mₑ": "over 50", "electron_masses_by_direction_mₑ": {"at 9° from the normal to the ab plane": "over 50", "at 9° from a": "over 50", "along b": "over 50"}, "electron_density_of_states_mass_mₑ": 46, "effective_density_of_conduction_states_at_300_K_per_cm3": 7.8e+21, "distance_to_the_next_conduction_band_of_its_spin_eV": 0.0, "hole_mass_mₑ": 29, "hole_masses_by_direction_mₑ": {"at 3° from a": 11, "along b": "over 50", "at 3° from the normal to the ab plane": "over 50"}, "hole_density_of_states_mass_mₑ": 19, "effective_density_of_valence_states_at_300_K_per_cm3": 2e+21, "distance_to_the_next_valence_band_of_its_spin_eV": 0.0}, "structure": {"cell": {"a": 7.21, "b": 10.801, "c": 4.376, "beta": 101.09}, "sites": [["Ba", "2a", 0, 0, 0], ["Cm", "4h", 0, 0.3233, 0.5], ["F", "4g", 0, 0.2501, 0], ["F", "4i", 0.3827, 0, 0.2088], ["F", "8j", 0.1864, 0.1367, 0.5639]], "relaxed_in": "r²SCAN", "starting_structure": "a guess, made by putting other elements into another crystal's structure, with its cell estimated from like compounds, by learned potentials and a fit to DFT's volumes"}, "ground_state": {"method": "r²SCAN", "program": "dft", "energy_above_hull_meV_per_atom": 20, "magnetic_order": "antiferromagnetic"}, "notes_on_the_results": {"notes": ["Electrons: 180 mₑ at 9° from the normal to the ab plane, 350 at 9° from a and 550 along b, with a harmonic mean of 290. Their density-of-states mass, with all bands and valleys, is 46.1 mₑ. At the edge's own wavevector, the next band of its spin lies 0.03 eV higher. Among the states within 0.1 eV of the edge, that vertical distance falls to zero.", "Holes: 11.3 mₑ at 3° from a, 79 along b and 300 at 3° from the normal to the ab plane, with a harmonic mean of 28.8. Their density-of-states mass, with all bands and valleys, is 18.8 mₑ. At the edge's own wavevector, the next band of its spin lies 0.02 eV lower. Among the states within 0.1 eV of the edge, that vertical distance falls to zero.", "HSE06 puts a band edge in another valley, so the masses may differ from these.", "The magnetic cell is twice as large as the crystal's primitive cell. That folds the bands, so the next band can be the same one, brought from another wavevector."], "on_the_method": {"known_error": "We have no test on magnets or on bands as narrow as its electrons' and holes', whose masses depend strongly on the functional, and whose real carriers often hop as small polarons."}}, "run_times": {"this_property": ["r²SCAN single point with band energies, 6 runs (22 atoms, 120 k-points, spin-polarised): from 59 s (bands at 107 k-points) to 2.9 min (bands at 160 k-points) on 16 vCPUs (Intel Xeon), summing to 12 min.", "BoltzTraP2, band interpolation and Boltzmann transport (22 atoms, 56 bands, 128 irreducible k-points): 13 s on 4 vCPUs (Intel Xeon).", "Together these used 3.1 vCPU-hours."]}}